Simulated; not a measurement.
{"material": "Al3Zr", "structure_type": "D023", "space_group": "I4/mmm (139)", "method": "Plane-wave PAW DFT, on a perfect, fully ordered crystal. r²SCAN, PBEsol and RPBE each relaxed it at 0 K within its space group, and searched its primitive cell for a lower electronic or magnetic state. Each keeps its own lattice. The main method is r²SCAN, whose lattice and moments any further method takes, with no such search. Spin–orbit coupling is left out unless it's named. The values are thermal means at 295 K over the interpolated bands' Fermi surface, of both spins. ρλ is the resistivity times the mean free path if every state has the same path, and at equal specularity and reflection a lower one usually means that walls and grain boundaries cost less. Its mean is that of the mean conductivity. The ballistic conductance is per area of the named plane. Sheets are counted in the double-zone scheme where the space group sticks bands together. These values have no lab check of their own.", "conventional_cell_by_method": {"r²SCAN": {"a_A": 4.0016, "c_A": 17.2244}, "PBEsol": {"a_A": 3.9855, "c_A": 17.174}, "RPBE": {"a_A": 4.0425, "c_A": 17.4326}}, "primitive_cell_in_r²SCAN": {"vectors_A": [[-2.0008, 2.0008, 8.6122], [2.0008, -2.0008, 8.6122], [2.0008, 2.0008, -8.6122]], "fractional_sites": [["Zr", 0.1187, 0.1187, 0.0], ["Zr", 0.8813, 0.8813, 0.0], ["Al", 0.0, 0.5, 0.5], ["Al", 0.5, 0.0, 0.5], ["Al", 0.25, 0.75, 0.5], ["Al", 0.75, 0.25, 0.5], ["Al", 0.3745, 0.3745, 0.0], ["Al", 0.6255, 0.6255, 0.0]]}, "by_method": {"r²SCAN": {"rho_lambda_1e-16_ohm_m2": {"along a": 16.3, "along c": 30.3, "mean": 19.2}, "ballistic_conductance_1e15_S_m2": {"(001)": 0.292, "(100)": 0.432, "(110)": 0.43, "(101)": 0.429, "(111)": 0.426, "mean over all planes": 0.39}, "area_of_both_spins_per_A2": 15.9, "mean_speed_1e5_m_s": 7.79, "states_per_eV_and_atom": 0.238}, "PBEsol": {"rho_lambda_1e-16_ohm_m2": {"along a": 15.9, "along c": 30.5, "mean": 19.0}, "ballistic_conductance_1e15_S_m2": {"(001)": 0.294, "(100)": 0.44, "(110)": 0.437, "(101)": 0.437, "(111)": 0.434, "mean over all planes": 0.396}, "area_of_both_spins_per_A2": 16.1, "mean_speed_1e5_m_s": 7.33, "states_per_eV_and_atom": 0.255}, "RPBE": {"rho_lambda_1e-16_ohm_m2": {"along a": 16.4, "along c": 31.5, "mean": 19.6}, "ballistic_conductance_1e15_S_m2": {"(001)": 0.285, "(100)": 0.427, "(110)": 0.424, "(101)": 0.424, "(111)": 0.421, "mean over all planes": 0.383}, "area_of_both_spins_per_A2": 15.6, "mean_speed_1e5_m_s": 7.23, "states_per_eV_and_atom": 0.262}, "r²SCAN with spin–orbit coupling": {"rho_lambda_1e-16_ohm_m2": {"along a": 16.3, "along c": 30.4, "mean": 19.3}, "ballistic_conductance_1e15_S_m2": {"(001)": 0.291, "(100)": 0.432, "(110)": 0.429, "(101)": 0.429, "(111)": 0.426, "mean over all planes": 0.389}, "area_of_both_spins_per_A2": 15.9, "mean_speed_1e5_m_s": 7.78, "states_per_eV_and_atom": 0.238}, "LAK": {"rho_lambda_1e-16_ohm_m2": {"along a": 16.3, "along c": 29.7, "mean": 19.2}, "ballistic_conductance_1e15_S_m2": {"(001)": 0.296, "(100)": 0.431, "(110)": 0.429, "(101)": 0.429, "(111)": 0.426, "mean over all planes": 0.391}, "area_of_both_spins_per_A2": 15.9, "mean_speed_1e5_m_s": 8.0, "states_per_eV_and_atom": 0.232}, "TASK": {"rho_lambda_1e-16_ohm_m2": {"along a": 16.7, "along c": 29.6, "mean": 19.5}, "ballistic_conductance_1e15_S_m2": {"(001)": 0.293, "(100)": 0.422, "(110)": 0.421, "(101)": 0.42, "(111)": 0.418, "mean over all planes": 0.384}, "area_of_both_spins_per_A2": 15.6, "mean_speed_1e5_m_s": 8.23, "states_per_eV_and_atom": 0.22}, "HSE06": {"rho_lambda_1e-16_ohm_m2": {"along a": 16.3, "along c": 31.2, "mean": 19.4}, "ballistic_conductance_1e15_S_m2": {"(001)": 0.286, "(100)": 0.428, "(110)": 0.427, "(101)": 0.426, "(111)": 0.424, "mean over all planes": 0.386}, "area_of_both_spins_per_A2": 15.7, "mean_speed_1e5_m_s": 8.69, "states_per_eV_and_atom": 0.209}}, "mean_rho_lambda": {"range_across_methods_as_percent_of_their_mean": 3.1, "over_copper's_in_the_same_functional": {"r²SCAN": 2.93, "PBEsol": 2.91, "RPBE": 2.83, "r²SCAN with spin–orbit coupling": 2.93, "LAK": 2.91, "TASK": 2.97, "HSE06": 2.95}}, "sheets_in_r²SCAN_at_0_K_with_at_least_1_percent_of_the_area": [{"copies": 1, "form": "open", "percent_of_the_area": 55.0, "mean_speed_1e5_m_s": 6.67}, {"copies": 1, "form": "open", "percent_of_the_area": 33.0, "mean_speed_1e5_m_s": 9.77}, {"copies": 1, "form": "open", "percent_of_the_area": 11.0, "mean_speed_1e5_m_s": 7.29}], "percent_of_the_projected_states_within_0.1_eV_of_the_Fermi_level_in_r²SCAN": {"Zr s": 1, "Zr p": 1, "Zr d": 58, "Al s": 6, "Al p": 32, "Al d": 3}, "run_times": ["r²SCAN relaxation of the crystal, with a search for lower electronic states, in the DFT code (8 atoms): 38 s on one H200.", "PBEsol relaxation of the crystal, with a search for lower electronic states, in the DFT code (8 atoms): 242 s on 32 vCPUs (AMD EPYC).", "RPBE relaxation of the crystal, with a search for lower electronic states, in the DFT code (8 atoms): 169 s on 32 vCPUs (AMD EPYC).", "r²SCAN Fermi surface, in the DFT code (8 atoms): 38 s on 16 vCPUs (AMD EPYC).", "PBEsol Fermi surface, in the DFT code (8 atoms): 19 s on 16 vCPUs (AMD EPYC).", "RPBE Fermi surface, in the DFT code (8 atoms): 31 s on 16 vCPUs (AMD EPYC).", "r²SCAN with spin–orbit coupling Fermi surface, in the DFT code (8 atoms): 58 s on 16 vCPUs (AMD EPYC).", "LAK Fermi surface, in the DFT code (8 atoms): 28 s on 16 vCPUs (AMD EPYC).", "TASK Fermi surface, in the DFT code (8 atoms): 27 s on 16 vCPUs (AMD EPYC).", "HSE06 Fermi surface, in the DFT code (8 atoms): 43 s on 16 vCPUs (AMD EPYC)."]}